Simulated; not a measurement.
{"series": "Reactions with SiCl4 in the gas: exchange of ligands, by its Si–Cl, at a precursor's F", "what_changes": "the precursor, which may be a fragment of one or the product of its earlier exchanges, and may never have been made", "about": "These values are gathered from the members' own records, and the series may have further members that aren't given here. A pair of members is compared in the methods that have both. The methods disagree on it if two put it in opposite orders, each by more than any stated margin, and it's otherwise too close to tell if one is within that margin. Signs are counted likewise. A percentage is null where the mean size is within the margin. Agreement between methods doesn't show that they're right.", "quantities": [{"quantity": "the reaction's enthalpy at 298 K, in kJ/mol", "methods_and_checks": ["Single points in def2-TZVPD in PySCF, on ωB97X-D3(BJ) structures (or in a few cases ωB97X-V's) that the learned potential OrbMol-v2 proposed, with harmonic thermal terms. Each is one reaction of free molecules in the gas, which was listed by rule, and the pair may react faster in another way. Against measurements on small molecules, ωB97M-V missed three of our five marks. Its reaction enthalpies are off by 7 kJ/mol on average (8%) in 27 cases with no transition metal, which passed, and by 20 (24%) in 14 with one, which missed. Its 16 rates of abstraction are off threefold on average, which passed. Its 12 other rates are off twentyfold, and their changes between like cases by 106%, which missed. The worst are its only two of transition metals: Ti(NMe2)4 with NH3 is ten million times too slow, for no known reason, and Fe(CO)4 with H2, which changes spin, 20,000 times too fast. Its 20 activation energies are off by 7 kJ/mol (42%), which missed. In that order CCSD(T), which lacks that Ti case, is off by 6%, 16%, elevenfold, eightfold and 21%. Four more cases have no calculated rate. Nearly all the rates are of silanes and germanes, and none is of Mo, W, Ru, Rh or Ir, nor of an exchange between centres, a silylation, an addition to an oxo or a transfer of O."], "members": [{"member": "AlF3 + SiCl4 → AlClF2 + SiCl3F", "ωB97M-V": -29.5, "PW6B95-D3(BJ)": -27.9, "PBE0-D3(BJ)": -26.3, "r²SCAN-D4": -31.5}, {"member": "GaF3 + SiCl4 → GaClF2 + SiCl3F", "note": "Its own record has doubts.", "ωB97M-V": -86.5, "PW6B95-D3(BJ)": -85.7, "PBE0-D3(BJ)": -82.7, "r²SCAN-D4": -87.5}, {"member": "HfF4 + SiCl4 → HfClF3 + SiCl3F", "note": "Its own record has doubts.", "ωB97M-V": -29.9, "PW6B95-D3(BJ)": -30.2, "PBE0-D3(BJ)": -26.8, "r²SCAN-D4": -31.9}, {"member": "InF3 + SiCl4 → InClF2 + SiCl3F", "note": "Its own record has doubts.", "ωB97M-V": -112.7, "PW6B95-D3(BJ)": -113.1, "PBE0-D3(BJ)": -109.5, "r²SCAN-D4": -112.8}, {"member": "IrF6 + SiCl4 → IrClF5 + SiCl3F (IrF6 as a quartet) (IrClF5 as a quartet)", "note": "Its own record has doubts.", "ωB97M-V": -81.5, "PW6B95-D3(BJ)": -90.9, "PBE0-D3(BJ)": -84.2, "r²SCAN-D4": -86.9}, {"member": "MoF5 + SiCl4 → MoClF4 + SiCl3F", "ωB97M-V": -52.0, "PW6B95-D3(BJ)": -57.4, "PBE0-D3(BJ)": -52.4, "r²SCAN-D4": -56.5}, {"member": "MoF6 + SiCl4 → MoClF5 + SiCl3F", "ωB97M-V": -17.4, "PW6B95-D3(BJ)": -27.3, "PBE0-D3(BJ)": -21.5, "r²SCAN-D4": -25.2}, {"member": "MoO2F2 + SiCl4 → MoO2ClF + SiCl3F", "ωB97M-V": -49.4, "PW6B95-D3(BJ)": -53.2, "PBE0-D3(BJ)": -49.1, "r²SCAN-D4": -51.9}, {"member": "MoOF4 + SiCl4 → MoOClF3 + SiCl3F", "note": "Its own record has doubts.", "ωB97M-V": -29.8, "PW6B95-D3(BJ)": -35.9, "PBE0-D3(BJ)": -30.9, "r²SCAN-D4": -33.5}, {"member": "NbF5 + SiCl4 → NbClF4 + SiCl3F", "ωB97M-V": -20.5, "PW6B95-D3(BJ)": -25.3, "PBE0-D3(BJ)": -20.5, "r²SCAN-D4": -25.2}, {"member": "PtF6 + SiCl4 → PtClF5 + SiCl3F (PtF6 as a triplet) (PtClF5 as a triplet)", "note": "Its own record has doubts.", "ωB97M-V": -130.9, "PW6B95-D3(BJ)": -135.4, "PBE0-D3(BJ)": -126.7, "r²SCAN-D4": -125.0}, {"member": "ReF6 + SiCl4 → ReClF5 + SiCl3F", "note": "Its own record has doubts.", "ωB97M-V": -39.8, "PW6B95-D3(BJ)": -47.1, "PBE0-D3(BJ)": -42.2, "r²SCAN-D4": -46.3}, {"member": "RhF6 + SiCl4 → RhClF5 + SiCl3F (RhF6 as a quartet) (RhClF5 as a quartet)", "note": "Its own record has doubts.", "ωB97M-V": -104.7, "PW6B95-D3(BJ)": -98.1, "PBE0-D3(BJ)": -83.9, "r²SCAN-D4": -82.8}, {"member": "RuF5 + SiCl4 → RuClF4 + SiCl3F (RuF5 as a quartet) (RuClF4 as a quartet)", "note": "Its own record has doubts.", "ωB97M-V": -111.4, "PW6B95-D3(BJ)": -117.5, "PBE0-D3(BJ)": -110.5, "r²SCAN-D4": -111.2}, {"member": "RuOF4 + SiCl4 → RuOClF3 + SiCl3F", "ωB97M-V": -88.6, "PW6B95-D3(BJ)": -93.9, "PBE0-D3(BJ)": -88.2, "r²SCAN-D4": -88.5}, {"member": "SiF4 + SiCl4 → SiClF3 + SiCl3F", "ωB97M-V": 1.6, "PW6B95-D3(BJ)": 3.7, "PBE0-D3(BJ)": 4.7, "r²SCAN-D4": 1.3}, {"member": "TaF5 + SiCl4 → TaClF4 + SiCl3F", "ωB97M-V": -19.7, "PW6B95-D3(BJ)": -22.8, "PBE0-D3(BJ)": -18.6, "r²SCAN-D4": -22.7}, {"member": "TiF4 + SiCl4 → TiClF3 + SiCl3F", "ωB97M-V": -22.2, "PW6B95-D3(BJ)": -25.3, "PBE0-D3(BJ)": -20.4, "r²SCAN-D4": -26.9}, {"member": "WF6 + SiCl4 → WClF5 + SiCl3F", "ωB97M-V": -9.3, "PW6B95-D3(BJ)": -16.4, "PBE0-D3(BJ)": -11.8, "r²SCAN-D4": -15.5}, {"member": "WOF4 + SiCl4 → WOClF3 + SiCl3F", "note": "Its own record has doubts.", "ωB97M-V": -24.2, "PW6B95-D3(BJ)": -28.5, "PBE0-D3(BJ)": -24.5, "r²SCAN-D4": -27.2}, {"member": "ZrF4 + SiCl4 → ZrClF3 + SiCl3F", "note": "Its own record has doubts.", "ωB97M-V": -28.0, "PW6B95-D3(BJ)": -29.3, "PBE0-D3(BJ)": -25.7, "r²SCAN-D4": -31.1}], "agreement": {"margin": 4.0, "all methods": {"on_each_member's_sign": {"agree": 20, "disagree": 0, "too_close_to_tell": 1}, "on_each_pair's_order": {"agree": 177, "disagree": 4, "too_close_to_tell": 29}}, "PW6B95-D3(BJ) against ωB97M-V": {"on_each_member's_sign": {"agree": 20, "disagree": 0, "too_close_to_tell": 1}, "on_each_pair's_order": {"agree": 180, "disagree": 1, "too_close_to_tell": 29}, "mean_difference": -3.39, "mean_absolute_difference_as_percent_of_the_mean_size": 8.6, "mean_absolute_difference_in_changes_between_members_as_percent_of_their_mean_size": 10.4}, "PBE0-D3(BJ) against ωB97M-V": {"on_each_member's_sign": {"agree": 20, "disagree": 0, "too_close_to_tell": 1}, "on_each_pair's_order": {"agree": 184, "disagree": 1, "too_close_to_tell": 25}, "mean_difference": 1.65, "mean_absolute_difference_as_percent_of_the_mean_size": 5.7, "mean_absolute_difference_in_changes_between_members_as_percent_of_their_mean_size": 10.0}, "r²SCAN-D4 against ωB97M-V": {"on_each_member's_sign": {"agree": 20, "disagree": 0, "too_close_to_tell": 1}, "on_each_pair's_order": {"agree": 186, "disagree": 3, "too_close_to_tell": 21}, "mean_difference": -1.54, "mean_absolute_difference_as_percent_of_the_mean_size": 8.1, "mean_absolute_difference_in_changes_between_members_as_percent_of_their_mean_size": 12.2}}}, {"quantity": "the enthalpy of the fastest path's highest saddle over the free reactants at 298 K, in kJ/mol", "methods_and_checks": ["Single points in def2-TZVPD in PySCF, on ωB97X-D3(BJ) structures (or in a few cases ωB97X-V's) that the learned potential OrbMol-v2 proposed, with harmonic thermal terms. Each is one reaction of free molecules in the gas, which was listed by rule, and the pair may react faster in another way. Against measurements on small molecules, ωB97M-V missed three of our five marks. Its reaction enthalpies are off by 7 kJ/mol on average (8%) in 27 cases with no transition metal, which passed, and by 20 (24%) in 14 with one, which missed. Its 16 rates of abstraction are off threefold on average, which passed. Its 12 other rates are off twentyfold, and their changes between like cases by 106%, which missed. The worst are its only two of transition metals: Ti(NMe2)4 with NH3 is ten million times too slow, for no known reason, and Fe(CO)4 with H2, which changes spin, 20,000 times too fast. Its 20 activation energies are off by 7 kJ/mol (42%), which missed. In that order CCSD(T), which lacks that Ti case, is off by 6%, 16%, elevenfold, eightfold and 21%. Four more cases have no calculated rate. Nearly all the rates are of silanes and germanes, and none is of Mo, W, Ru, Rh or Ir, nor of an exchange between centres, a silylation, an addition to an oxo or a transfer of O."], "members": [{"member": "AlF3 + SiCl4 → AlClF2 + SiCl3F", "ωB97M-V": 2.9, "PW6B95-D3(BJ)": -0.2, "PBE0-D3(BJ)": 4.1, "r²SCAN-D4": -0.9}, {"member": "GaF3 + SiCl4 → GaClF2 + SiCl3F", "note": "Its own record has doubts.", "ωB97M-V": -13.4, "PW6B95-D3(BJ)": -13.6, "PBE0-D3(BJ)": -10.1, "r²SCAN-D4": -17.6}, {"member": "HfF4 + SiCl4 → HfClF3 + SiCl3F", "note": "Its own record has doubts.", "ωB97M-V": 39.0, "PW6B95-D3(BJ)": 35.4, "PBE0-D3(BJ)": 48.1, "r²SCAN-D4": 41.8}, {"member": "InF3 + SiCl4 → InClF2 + SiCl3F", "note": "Its own record has doubts.", "ωB97M-V": -26.8, "PW6B95-D3(BJ)": -25.7, "PBE0-D3(BJ)": -22.0, "r²SCAN-D4": -26.7}, {"member": "IrF6 + SiCl4 → IrClF5 + SiCl3F (IrF6 as a quartet) (IrClF5 as a quartet)", "note": "Its own record has doubts.", "ωB97M-V": 102.5, "PW6B95-D3(BJ)": 87.5, "PBE0-D3(BJ)": 105.0, "r²SCAN-D4": 131.3}, {"member": "MoF5 + SiCl4 → MoClF4 + SiCl3F", "ωB97M-V": 28.1, "PW6B95-D3(BJ)": 25.1, "PBE0-D3(BJ)": 32.2, "r²SCAN-D4": 25.3}, {"member": "MoF6 + SiCl4 → MoClF5 + SiCl3F", "ωB97M-V": 116.6, "PW6B95-D3(BJ)": 108.2, "PBE0-D3(BJ)": 119.9, "r²SCAN-D4": 112.6}, {"member": "MoO2F2 + SiCl4 → MoO2ClF + SiCl3F", "ωB97M-V": 61.0, "PW6B95-D3(BJ)": 56.7, "PBE0-D3(BJ)": 63.2, "r²SCAN-D4": 61.3}, {"member": "MoOF4 + SiCl4 → MoOClF3 + SiCl3F", "note": "Its own record has doubts.", "ωB97M-V": 69.5, "PW6B95-D3(BJ)": 66.9, "PBE0-D3(BJ)": 74.4, "r²SCAN-D4": 71.7}, {"member": "NbF5 + SiCl4 → NbClF4 + SiCl3F", "ωB97M-V": 56.8, "PW6B95-D3(BJ)": 55.8, "PBE0-D3(BJ)": 63.7, "r²SCAN-D4": 58.6}, {"member": "ReF6 + SiCl4 → ReClF5 + SiCl3F", "note": "Its own record has doubts.", "ωB97M-V": 119.4, "PW6B95-D3(BJ)": 112.0, "PBE0-D3(BJ)": 122.3, "r²SCAN-D4": 115.5}, {"member": "RuF5 + SiCl4 → RuClF4 + SiCl3F (RuF5 as a quartet) (RuClF4 as a quartet)", "note": "Its own record has doubts.", "ωB97M-V": -34.5, "PW6B95-D3(BJ)": -36.1, "PBE0-D3(BJ)": -29.9, "r²SCAN-D4": -39.5}, {"member": "RuOF4 + SiCl4 → RuOClF3 + SiCl3F", "ωB97M-V": 55.9, "PW6B95-D3(BJ)": 53.1, "PBE0-D3(BJ)": 60.1, "r²SCAN-D4": 47.7}, {"member": "SiF4 + SiCl4 → SiClF3 + SiCl3F", "ωB97M-V": 166.9, "PW6B95-D3(BJ)": 164.1, "PBE0-D3(BJ)": 168.6, "r²SCAN-D4": 165.7}, {"member": "TaF5 + SiCl4 → TaClF4 + SiCl3F", "ωB97M-V": 48.5, "PW6B95-D3(BJ)": 48.4, "PBE0-D3(BJ)": 56.4, "r²SCAN-D4": 51.9}, {"member": "TiF4 + SiCl4 → TiClF3 + SiCl3F", "ωB97M-V": 76.0, "PW6B95-D3(BJ)": 72.3, "PBE0-D3(BJ)": 78.5, "r²SCAN-D4": 71.0}, {"member": "WF6 + SiCl4 → WClF5 + SiCl3F", "ωB97M-V": 134.3, "PW6B95-D3(BJ)": 127.2, "PBE0-D3(BJ)": 137.6, "r²SCAN-D4": 130.4}, {"member": "WOF4 + SiCl4 → WOClF3 + SiCl3F", "note": "Its own record has doubts.", "ωB97M-V": 67.4, "PW6B95-D3(BJ)": 65.9, "PBE0-D3(BJ)": 73.0, "r²SCAN-D4": 70.9}, {"member": "ZrF4 + SiCl4 → ZrClF3 + SiCl3F", "note": "Its own record has doubts.", "ωB97M-V": 43.1, "PW6B95-D3(BJ)": 39.1, "PBE0-D3(BJ)": 51.2, "r²SCAN-D4": 44.6}], "agreement": {"margin": 4.0, "all methods": {"on_each_member's_sign": {"agree": 18, "disagree": 0, "too_close_to_tell": 1}, "on_each_pair's_order": {"agree": 158, "disagree": 3, "too_close_to_tell": 10}}, "PW6B95-D3(BJ) against ωB97M-V": {"on_each_member's_sign": {"agree": 18, "disagree": 0, "too_close_to_tell": 1}, "on_each_pair's_order": {"agree": 165, "disagree": 0, "too_close_to_tell": 6}, "mean_difference": -3.74, "mean_absolute_difference_as_percent_of_the_mean_size": 5.8, "mean_absolute_difference_in_changes_between_members_as_percent_of_their_mean_size": 6.1}, "PBE0-D3(BJ) against ωB97M-V": {"on_each_member's_sign": {"agree": 18, "disagree": 0, "too_close_to_tell": 1}, "on_each_pair's_order": {"agree": 164, "disagree": 0, "too_close_to_tell": 7}, "mean_difference": 4.37, "mean_absolute_difference_as_percent_of_the_mean_size": 6.6, "mean_absolute_difference_in_changes_between_members_as_percent_of_their_mean_size": 4.1}, "r²SCAN-D4 against ωB97M-V": {"on_each_member's_sign": {"agree": 18, "disagree": 0, "too_close_to_tell": 1}, "on_each_pair's_order": {"agree": 159, "disagree": 3, "too_close_to_tell": 9}, "mean_difference": 0.126, "mean_absolute_difference_as_percent_of_the_mean_size": 6.8, "mean_absolute_difference_in_changes_between_members_as_percent_of_their_mean_size": 10.9}}}]}